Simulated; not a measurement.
{"property": "nucleation of a metal on a surface: a small cluster, flat against heaped", "metal": "Al", "atoms": 3, "substrate": "bare monoclinic HfO₂(-111)", "series": ["Al clusters on bare monoclinic HfO₂(-111), by the number of atoms", "Clusters of 3 atoms on bare monoclinic HfO₂(-111), by the metal", "Clusters of 3 Al atoms, by the substrate"], "slab": "The slab was cut from the bulk crystal, with 3 trilayers, of which the lowest is held. Its back is bare and relaxed. Its cell has 108 atoms.", "method": "Plane-wave PAW DFT, with a dipole correction, a 2×2 k-mesh and 0.03 eV of Gaussian smearing, from which the energies are extrapolated to none. r²SCAN+rVV10 (cutoff 570 eV) chose the structures. PBEsol (510 eV) and rev-vdW-DF2 (510 eV) relaxed those again wherever they give a value, with no wider search. All are on r²SCAN+rVV10's lattice. In the DFT code each final energy had a search for lower electronic states with collinear spins, which doesn't try every magnetic order. There is no spin–orbit, zero-point or thermal term, and no vibrations were calculated. The free atom is in each method's lowest state, which needn't be the real atom's.", "search": "The learned potentials PET-MAD-S v1.6.0 and PET-OMat-S v1.0.0 (with D3) and a third one relaxed 410 random, grown and altered starts, and any that split or came within 4.3 Å of its periodic image was dropped. r²SCAN+rVV10 at 450 eV on a 1×1 k-mesh shifted off Γ began to relax 20 of their low structures, and went on with 9, of which 4 had the full settings. A potential also chose some of the relaxations' steps, but every structure here ends on DFT's own forces (at most 0.06 eV/Å, or 0.08 in the other relaxed methods).", "definitions": "A cluster is heaped if an atom sits on top of others, or stands over 1.2 Å above one and clearly further from the slab, so an upright one counts. Any other is called flat, and can be tilted, puckered or even three-dimensional. Either may be a saddle. One under which a bond of the slab has parted counts apart, as reacted. Reactions, alloying and defects weren't searched for. But for their difference, the energies are of the lower of flat and heaped, and a positive binding is a gain.", "known_errors": "This method missed our own marks against measurements. In r²SCAN+rVV10, dimers' binding on metals had a median error of 47% (0.09 eV; always guessing the measured median gives 34%), too strong in 6 of 14, with the right sign in 10 of 11 changes over 0.1 eV. Lone atoms' binding, nearly all on metals, had a median error of 26% (0.53 eV; always guessing the measured median gives 15%), too strong in 21 of 26, with the right sign in 48 of 62 changes over 0.1 eV. Whether the flat cluster of six is the lower gave the observed wetting in 50 of 59 pairs, and wrongly said 'wets' in 9 and 'does not wet' in 0, while guessing that metals alone are wetted gets 50. No nitride, silica or passivated face was among these. A search of twice the effort from another seed, on 25 random pairs of this sort, ended over 0.1 eV lower for 8 of 129 structures and as much higher for 1 (by at most 1.2 eV, or 11% of that one's binding against free atoms). It found 6 forms that the first hadn't, and missed 3. With a denser mesh (and a metal one layer thicker) or a wider sheet, the binding per atom of 12 clusters of four against free atoms moved by at most 0.09 eV (2%). Heaped less flat moved by at most 0.11 eV (10% of its mean size), but for one case whose new search missed the lowest heap, by 2.0 eV.", "doubts": ["Some of these results are doubtful; see the notes after them."], "energies_eV": {"heaped less flat, for the whole cluster (positive if flat is lower)": {"r²SCAN+rVV10": 0.39, "PBEsol": 0.28, "rev-vdW-DF2": 0.32}, "binding per atom, against lone adatoms": {"r²SCAN+rVV10": 0.32, "PBEsol": 0.35, "rev-vdW-DF2": 0.3}, "binding of the last atom, against a lone adatom": {"r²SCAN+rVV10": 0.74, "PBEsol": 0.71, "rev-vdW-DF2": 0.72}, "energy per atom over the bulk metal": {"r²SCAN+rVV10": 1.0, "PBEsol": 1.07, "rev-vdW-DF2": 0.9}, "binding per atom, against free atoms": {"r²SCAN+rVV10": 2.74, "PBEsol": 2.74, "rev-vdW-DF2": 2.44}}, "agreement_on_the_sign": {"heaped less flat, for the whole cluster (positive if flat is lower)": "all 3 methods agree", "binding per atom, against lone adatoms": "all 3 methods agree"}, "structures_in_r²SCAN+rVV10": {"surface_cell_ang": [[11.87, 0.0], [-4.94, 11.03]], "flat": {"shape": "planar", "raised_atoms": 0, "distances_between_neighbours_ang": [2.74, 2.81], "each_atom's_nearest_in_the_slab_ang": ["O 2.03", "O 1.84, O 1.95", "O 1.88"], "heights_over_the_clean_slab's_highest_atom_but_H_ang": [0.94, 0.96, 0.77], "largest_move_of_a_slab_atom_but_H_ang": 0.56, "bader_charge_e": 1.54, "atoms'_Hirshfeld_moments_muB": [0.1, 0.6, 0.0], "moment_of_the_cell_muB": 1.0, "highest_filled_and_lowest_empty_level_on_the_mesh_from_the_vacuum_eV": [-4.29, -3.06], "binding_within_the_cluster_lifted_off_and_frozen_eV": 3.44, "binding_of_that_frozen_cluster_to_the_slab_eV": 4.79, "distance_to_its_periodic_image_ang": 7.7, "atoms_from_its_middle_ang": ["Al -0.35 0.99 0.05", "Al -1.99 -1.21 0.07", "Al 2.35 0.22 -0.12"], "nearest_slab_atoms_ang": ["O -3.57 -1.44 -0.85", "O 2.53 1.94 -0.87", "O -1.07 -2.41 -1.16", "O 0.00 1.12 -1.94", "O 2.28 -0.28 -2.29", "Hf 3.67 1.32 -2.46", "Hf 0.29 -0.93 -2.07", "Hf -2.09 1.57 -2.25", "Hf -2.70 -2.41 -2.52", "O -1.74 -0.48 -2.88", "Hf 0.95 3.08 -1.78", "Hf 3.49 -2.06 -2.16"]}, "heaped": {"shape": "planar", "raised_atoms": 1, "distances_between_neighbours_ang": [2.53, 2.55, 3.41], "each_atom's_nearest_in_the_slab_ang": ["O 1.86, O 2.05", "O 1.85, O 1.98", "O 3.89"], "heights_over_the_clean_slab's_highest_atom_but_H_ang": [0.63, 0.75, 2.55], "largest_move_of_a_slab_atom_but_H_ang": 0.33, "bader_charge_e": 1.59, "atoms'_Hirshfeld_moments_muB": [0.0, 0.2, 0.0], "moment_of_the_cell_muB": 1.0, "highest_filled_and_lowest_empty_level_on_the_mesh_from_the_vacuum_eV": [-4.09, -3.28], "binding_within_the_cluster_lifted_off_and_frozen_eV": 3.86, "binding_of_that_frozen_cluster_to_the_slab_eV": 3.97, "distance_to_its_periodic_image_ang": 9.2, "atoms_from_its_middle_ang": ["Al -0.01 1.68 -0.68", "Al -0.16 -1.72 -0.56", "Al 0.17 0.04 1.24"], "nearest_slab_atoms_ang": ["O -0.50 -3.41 -1.23", "O 0.06 3.44 -1.25", "O -0.83 -1.13 -2.33", "O -0.10 1.31 -2.70", "Hf 1.22 -0.45 -2.63", "Hf 1.32 2.90 -2.86", "Hf -2.23 -2.76 -2.29", "Hf -2.10 0.66 -2.38", "O -2.64 2.83 -1.85", "O 1.54 -2.50 -3.22"]}}, "lone_adatom": {"binding_against_the_free_atom_eV": {"r²SCAN+rVV10": 2.42, "PBEsol": 2.38, "rev-vdW-DF2": 2.15}, "in_r²SCAN+rVV10": {"each_atom's_nearest_in_the_slab_ang": ["O 1.85, O 2.13"], "heights_over_the_clean_slab's_highest_atom_but_H_ang": [0.69], "largest_move_of_a_slab_atom_but_H_ang": 0.27, "bader_charge_e": 0.68, "atoms'_Hirshfeld_moments_muB": [0.2], "moment_of_the_cell_muB": 1.0, "highest_filled_and_lowest_empty_level_on_the_mesh_from_the_vacuum_eV": [-4.14, -3.0]}}, "free_atom's_unpaired_electrons": {"r²SCAN+rVV10": 1.0, "PBEsol": 1.0, "rev-vdW-DF2": 1.0, "HSE06+D3(BJ)": 1.0}, "bulk_metal_cohesive_energy_eV": {"r²SCAN+rVV10": 3.74, "PBEsol": 3.81, "rev-vdW-DF2": 3.35}, "clean_slab_in_r²SCAN+rVV10": {"band_edges_from_the_vacuum_on_a_2x2_mesh_through_Gamma_eV": [-6.84, -2.35]}, "other_runs": "Those of the lone adatom, the clean slab and the other references are in this pair's record of two atoms, and each smaller cluster's in its own.", "notes_on_the_results": {"doubts": ["With 1 Al a reacted structure lies lower in r²SCAN+rVV10, so the intact ones that the energies use are only metastable."]}, "run_times": ["relaxations with a learned potential, and not DFT, 4 runs (111 atoms): 1 to 21 s each on one shared H100.", "search for a cluster's structures on the learned potential PET-MAD-S v1.6.0 (111 atoms): 743 s on 8 vCPUs (AMD EPYC).", "search for a cluster's structures on the learned potential PET-OMat-S v1.0.0 (111 atoms): 577 s on 8 vCPUs (AMD EPYC).", "r²SCAN+rVV10 points of a first look at a cluster, in the DFT code, 10 runs (111 atoms): 156 to 1,058 s each on 8 vCPUs (AMD EPYC, Intel Xeon).", "r²SCAN+rVV10 points of a first look at a cluster (first steps chosen on PET-MAD-S v1.6.0, corrected to them), in the DFT code, 4 runs (111 atoms): 216 to 1,760 s each on 8 vCPUs (AMD EPYC, Intel Xeon).", "r²SCAN+rVV10 points of a first look at a cluster (first steps chosen on PET-OMat-S v1.0.0, corrected to them), in the DFT code, 6 runs (111 atoms): 208 to 977 s each on 8 vCPUs (AMD EPYC, Intel Xeon).", "r²SCAN+rVV10 points that relax a cluster (first steps chosen on PET-OMat-S v1.0.0, corrected to them), in the DFT code, 4 runs (111 atoms): 484 to 3,198 s each on 8 vCPUs (AMD EPYC, Intel Xeon).", "r²SCAN+rVV10 points that relax a cluster, in the DFT code, 4 runs (111 atoms): 298 to 723 s each on 8 vCPUs (Intel Xeon).", "r²SCAN+rVV10 points that relax a cluster (first steps chosen on PET-MAD-S v1.6.0, corrected to them), in the DFT code (111 atoms): 1,874 s on 8 vCPUs (Intel Xeon).", "r²SCAN+rVV10 points that relax a cluster, with the search for lower states (first steps chosen on PET-OMat-S v1.0.0, corrected to them), in the DFT code (111 atoms): 1,179 s on 16 vCPUs (AMD EPYC).", "r²SCAN+rVV10 points that relax a cluster, with the search for lower states, in the DFT code, 3 runs (111 atoms): 1,467 to 4,089 s each on 16 vCPUs (AMD EPYC, Intel Xeon, Intel Xeon 6975P-C).", "PBEsol points that relax a cluster, with the search for lower states (first steps chosen on PET-OMat-S v1.0.0, corrected to them), in the DFT code (111 atoms): 748 s on 16 vCPUs (AMD EPYC 9755).", "rev-vdW-DF2 points that relax a cluster, with the search for lower states (first steps chosen on PET-OMat-S v1.0.0, corrected to them), in the DFT code (111 atoms): 748 s on 16 vCPUs (Intel Xeon 6975P-C).", "r²SCAN+rVV10 single points of a cluster lifted off its slab, with the search for lower states, in the DFT code, 2 runs (3 atoms): 164 to 205 s each on 8 vCPUs (AMD EPYC 9755, Intel Xeon).", "PBEsol points that relax a cluster, with the search for lower states, in the DFT code (111 atoms): 651 s on 16 vCPUs (AMD EPYC 9755).", "rev-vdW-DF2 points that relax a cluster, with the search for lower states, in the DFT code (111 atoms): 511 s on 16 vCPUs (AMD EPYC)."]}